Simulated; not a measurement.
{"material": "amorphous Al₆₅Si₂₃La₁₂ oxide", "family": "silicate, aluminate and oxynitride glasses", "design": {"Al": 65, "Mg": 0, "Sr": 0, "La": 12, "Y": 0, "Sc": 0, "Ta": 0, "Ti": 0, "nitrogen": 0}, "nominal_atomic_percent": {"Al": 24.86, "Si": 8.79, "La": 4.59, "O": 61.76}, "method": "One small cell of this glass, which a learned potential quenched from the melt. r²SCAN in the DFT code relaxed the atoms without spin, in a cell whose volume the potential had set, and HSE06 was run on the result. A gap lies between a cell's highest filled and lowest empty levels at Γ, so tail and defect states count. The formation energy is from the elements' crystals and O₂ and N₂ molecules, with no correction. The quench is many orders of magnitude faster than any real melt's, and the glass has no hydrogen or pores, so a deposited film may be denser or lighter. This composition may crystallise or unmix when it is really melted.", "check_against_measurements": "None of these values has been checked against measurements.", "atoms_in_the_cell": {"Al": 21, "La": 3, "O": 50, "Si": 7}, "shows_crystalline_order": false, "formation_energy_ev_per_atom": -3.132, "r2scan_gap_ev": 4.008, "hse06_gap_ev": 5.072, "relaxation": {"converged": true, "steps": 8, "energy_change_ev": -0.106, "largest_force_left_ev_per_angstrom": 0.049}, "structure_from_the_learned_potential": {"cubic_cell_side_angstrom": 10.101, "positions_angstrom": {"Al": [[3.421, 1.53, 4.998], [2.232, 9.687, 9.66], [1.142, 1.265, 2.103], [0.528, 8.85, 2.17], [1.013, 6.866, 10.047], [8.148, 5.105, 2.403], [0.37, 2.586, 6.295], [4.16, 9.065, 4.394], [3.8, 2.06, 0.499], [5.642, 7.008, 1.946], [3.812, 9.828, 7.048], [7.428, 9.219, 2.153], [8.002, 8.218, 9.231], [4.064, 7.534, 9.112], [0.984, 0.139, 5.193], [5.272, 9.639, 10.073], [0.904, 5.886, 2.771], [6.15, 4.2, 0.95], [3.499, 3.557, 2.797], [6.465, 1.121, 4.274], [8.152, 0.554, 6.805]], "La": [[6.951, 7.753, 6.263], [5.063, 3.534, 6.655], [8.656, 5.221, 8.291]], "O": [[9.745, 0.994, 6.248], [2.67, 4.404, 7.216], [7.32, 0.908, 2.62], [2.357, 0.021, 8.006], [6.152, 8.339, 2.969], [3.988, 3.115, 4.403], [4.663, 3.426, 1.413], [4.779, 0.6, 3.953], [7.768, 5.219, 4.069], [9.506, 7.317, 9.541], [8.142, 1.713, 0.176], [2.794, 9.88, 5.32], [4.78, 9.049, 8.462], [7.32, 1.87, 7.714], [3.356, 7.729, 3.58], [1.211, 7.271, 1.696], [9.741, 2.111, 2.231], [0.688, 6.366, 4.385], [1.024, 10.037, 0.844], [4.132, 6.311, 7.893], [3.782, 5.763, 5.368], [7.106, 6.898, 8.452], [0.549, 3.219, 7.952], [9.269, 3.69, 5.69], [6.859, 5.802, 1.328], [0.22, 8.706, 5.521], [4.799, 8.596, 5.958], [2.572, 2.263, 1.974], [1.058, 0.002, 3.354], [1.664, 1.972, 5.255], [8.967, 8.583, 2.354], [7.457, 3.454, 1.952], [7.237, 0.033, 5.394], [1.326, 5.232, 9.41], [2.933, 2.972, 9.356], [4.36, 1.398, 6.561], [4.845, 7.728, 0.56], [4.919, 5.754, 2.958], [6.623, 3.729, 9.403], [1.691, 6.845, 6.735], [7.023, 9.158, 0.383], [8.046, 9.269, 7.834], [7.015, 4.786, 6.491], [9.762, 5.103, 1.908], [2.366, 7.885, 9.521], [6.846, 2.773, 4.845], [3.645, 0.247, 0.483], [9.169, 6.584, 6.509], [2.535, 5.108, 3.016], [5.575, 1.397, 9.819]], "Si": [[3.012, 5.964, 6.796], [0.381, 7.146, 5.739], [1.866, 3.909, 8.614], [3.614, 6.166, 3.782], [6.937, 2.102, 9.248], [7.794, 4.088, 5.211], [8.236, 2.025, 1.77]]}}, "structure_relaxed_by_dft": {"cubic_cell_side_angstrom": 10.101, "positions_angstrom": {"Al": [[3.398, 1.543, 5.008], [2.236, 9.705, 9.656], [1.142, 1.265, 2.093], [0.551, 8.855, 2.166], [1.023, 6.865, 10.038], [8.173, 5.076, 2.41], [0.363, 2.587, 6.31], [4.104, 9.08, 4.425], [3.814, 2.056, 0.476], [5.66, 6.997, 1.956], [3.803, 9.844, 7.062], [7.447, 9.203, 2.144], [8.011, 8.197, 9.221], [4.056, 7.531, 9.114], [0.96, 0.158, 5.192], [5.279, 9.636, 10.066], [0.901, 5.888, 2.768], [6.175, 4.179, 0.962], [3.492, 3.56, 2.785], [6.449, 1.11, 4.297], [8.154, 0.537, 6.808]], "La": [[6.912, 7.73, 6.26], [5.038, 3.533, 6.682], [8.71, 5.223, 8.254]], "O": [[9.738, 0.999, 6.245], [2.639, 4.413, 7.177], [7.318, 0.886, 2.629], [2.368, 0.089, 8.025], [6.204, 8.307, 2.971], [3.975, 3.112, 4.388], [4.668, 3.427, 1.405], [4.759, 0.596, 3.961], [7.81, 5.204, 4.071], [9.506, 7.286, 9.543], [8.153, 1.688, 0.184], [2.767, 9.917, 5.338], [4.762, 9.045, 8.479], [7.343, 1.875, 7.718], [3.351, 7.745, 3.58], [1.213, 7.269, 1.689], [9.734, 2.089, 2.257], [0.694, 6.359, 4.385], [1.02, 10.051, 0.828], [4.1, 6.311, 7.894], [3.758, 5.786, 5.36], [7.115, 6.872, 8.454], [0.578, 3.185, 7.982], [9.236, 3.712, 5.783], [6.873, 5.776, 1.345], [0.202, 8.713, 5.473], [4.761, 8.616, 5.976], [2.555, 2.29, 1.929], [1.07, 0.014, 3.343], [1.642, 2.001, 5.233], [8.993, 8.592, 2.333], [7.47, 3.43, 1.967], [7.211, 0.025, 5.417], [1.352, 5.23, 9.403], [2.998, 2.995, 9.315], [4.364, 1.42, 6.555], [4.837, 7.675, 0.565], [4.94, 5.758, 2.994], [6.636, 3.71, 9.417], [1.695, 6.904, 6.729], [7.013, 9.132, 0.385], [8.044, 9.253, 7.835], [6.962, 4.806, 6.474], [9.778, 5.089, 1.896], [2.356, 7.908, 9.505], [6.838, 2.768, 4.858], [3.663, 0.243, 0.507], [9.174, 6.595, 6.493], [2.549, 5.123, 2.988], [5.584, 1.384, 9.79]], "Si": [[2.982, 5.977, 6.785], [0.379, 7.168, 5.733], [1.888, 3.912, 8.598], [3.608, 6.183, 3.777], [6.958, 2.091, 9.252], [7.775, 4.091, 5.231], [8.241, 1.995, 1.78]]}}, "run_times": ["a learned potential's quench at 7 K/ps in LAMMPS, 4 melts to a run, 4 runs (400 atoms): 3,576 to 4,185 s each on 4 vCPUs (AMD EPYC).", "a learned potential's quench of 6 small cells in LAMMPS (81 atoms): 307 s on 4 vCPUs (AMD EPYC).", "r²SCAN relaxation, 6 runs (81 atoms): 26 to 65 s each on 16 vCPUs (AMD EPYC, Intel Xeon).", "r²SCAN single point, 6 runs (81 atoms): 6 to 24 s each on 16 vCPUs (AMD EPYC, Intel Xeon).", "HSE06 single point, 6 runs (81 atoms): 13 to 32 s each on 16 vCPUs (AMD EPYC, Intel Xeon)."]}